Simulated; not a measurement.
{"material": "Pm-3n V₃Sn(100) on I-42d CuBS₂(101)", "family": "metals on semiconductors and insulators", "design": {"substrate": "CuBS2", "film": "V3Sn", "fit": 1}, "method": "One abrupt interface between two stoichiometric slabs in vacuum, at 0 K, with the film strained to the substrate. Indices are on the axes of each space group's standard setting. Each crystal was relaxed beforehand in r²SCAN+rVV10 in VASP. The learned potential PET-MAD ranked its faces and endings, and with D3 chose the arrangement, and but for magnetic metals and some other magnets set the film's thinning and inner displacements and each slab's far face, which DFT holds as they are. r²SCAN+rVV10 in our DFT code (PAW, 480 eV, dipole correction) relaxed up to 6 Å on each side of the interface, and the same atoms of each slab alone, for up to three pairs of endings. The values are those of the pair with the highest work of separation less the cost of its two cuts, which is the potential's less what the bare slabs gain in DFT. Band edges are those of the unstrained bulk crystals in HSE06, plus any spin–orbit shift from r²SCAN in VASP, lined up by the atoms' potentials in each slab's middle, and followed to the interface along any field there.", "check_against_measurements": {"summary": "The barriers were compared with published measurements on 249 pairs, whatever face was measured and with a pair's two barriers related by its measured gap, and were 0.45 eV off for electrons and 0.53 for holes (root mean square), with the largest misses on wide gaps. Their differences between two substrates under one metal beat predicting none, though for electrons only narrowly without the gaps of over 5 eV, but those between two metals on one substrate didn't: they were 0.44 eV off against 0.38, though 70% of those measured at 0.2 eV or more had the right sign. The works were compared with those of 62 pairs, mostly from liquid drops on ceramics or glass and then raised by 28% (the median by which the solid metals' calculated surface energies exceed their liquids' measured surface tensions), and were 0.76 J/m² too high on average, most of all on nitrides, SiC and diamond, and their differences were worse than predicting none (1.04 against 0.54 J/m²). The dipole is unchecked. Where two metals' barriers were calculated to differ by 0.65 eV or more, the measured difference was typically a third of that, so a ranking of metals is the calculation's, and may not hold in real contacts. The 25 electron barriers that were calculated at 0.6 eV or less, with 1.5 eV or more for holes, were 0.5 eV too low on average. About a fifth of the library was added after this comparison: most of its magnets, ordered alloys and semimetals, every crystal of over 24 atoms, and those with Pr, Nd or a noble gas. Eleven electron barriers with those metals, seven of them Cr's, were then 0.77 eV off, or 0.43 without Cr on BN, which was 2.2 eV too low. Three more were stopped unfinished.", "properties": {"electron barrier": {"bar": "missed, with an error in a change of substrate of 0.63 eV, against a bar of 0.40 and 1.31 for predicting no change", "least_change_taken_as_resolved": "0.65 eV"}, "hole barrier": {"bar": "missed, with an error in a change of substrate of 0.80 eV, against a bar of 0.40 and 1.71 for predicting no change", "least_change_taken_as_resolved": "0.8 eV"}}, "failed": {"a barrier's change between two metals on one substrate": "an error of 0.44 eV, against a bar of 0.40 and 0.38 for predicting no change", "work of separation": "an error in a change of 1.04 J/m², against a bar of 0.45 and 0.54 for predicting no change"}}, "known_limit": "Against measurements of liquid metals on crystals with a gap, this method's works of separation did worse than predicting no change. They are those of ideal, clean faces, and can be many times the measured ones, above all on diamond, SiC and nitrides. Our DFT code often warns that a k-mesh, which is shifted off Γ, lacks the crystal's symmetry. For 107 bulk crystals with that warning, the HSE06 gaps were within 0.1 eV of VASP's. Its effect on the slabs is untested.", "warnings": ["Nothing tests how far the two crystals would react in time, or whether this interface could be grown. Other faces, endings or oxygen contents can give very different values."], "caution": "Some of these results are doubtful; see the notes after them.", "substrate": {"formula": "CuBS2", "space_group": "I-42d", "lattice_lengths_A": [4.974, 4.974, 9.012], "face": "(101)", "cells_in_the_ending": 1, "outer_planes_before_relaxing": "Cu, S at 0.5 Å, Cu at 1.1 Å, S at 1.9 Å", "on_the_relaxed_bare_face": "each element's outermost atom lies at a depth of 0.0 Å for S, 0.1 Å for Cu and 1.8 Å for B", "hse06_gap_eV": 2.74, "r2scan_rvv10_gap_without_spin_orbit_coupling_eV": 1.91, "spin_orbit_coupling_included": true, "bare_ionisation_energy_eV": 5.6, "bare_electron_affinity_eV": 2.87}, "film": {"formula": "V3Sn", "space_group": "Pm-3n", "lattice_lengths_A": [4.928, 4.928, 4.928], "face": "(100)", "cells_in_the_ending": 1, "outer_planes_before_relaxing": "V, V₂Sn at 1.2 Å, V at 2.5 Å", "on_the_relaxed_bare_face": "each element's outermost atom lies at a depth of 0.0 Å for V and 0.9 Å for Sn", "note": "The lattice lengths are the unstrained crystal's, and the bare levels the strained film's.", "bare_work_function_eV": 3.72}, "fit": "2 cells of V₃Sn(100) on 2 of CuBS₂(101), with [010] along [010], in 51.2 Å² and 120 atoms; the film is strained by +4.5% and +0.9% in the plane and −2.0% along its normal", "values": {"electron_barrier_eV": 1.16, "hole_barrier_eV": 1.58, "work_of_separation_J_per_m2": 2.53, "shortest_distance_across_A": 2.34, "interface_dipole_eV": -0.31}, "standard_errors": {}, "definitions": {"electron_barrier_eV": "The substrate's conduction edge less the Fermi level.", "hole_barrier_eV": "The Fermi level less the substrate's valence edge.", "work_of_separation_J_per_m2": "The energy to part the interface into two relaxed slabs, with the film still strained.", "shortest_distance_across_A": "The shortest distance between an atom of the substrate and one of the film.", "interface_dipole_eV": "How far joining raises the film's levels against the substrate's, from where a common vacuum level puts them."}, "search": ["the learned potential PET-MAD, with D3's dispersion, relaxed 32 placings of 4 pairs of endings, and has a work of separation of 2.82 J/m² for this one", "CuBS₂ ends, before relaxing and in one cell of its face, in Cu, S at 0.5 Å, Cu at 1.1 Å, S at 1.9 Å", "V₃Sn ends, before relaxing and in one cell of its face, in V, V₂Sn at 1.2 Å, V at 2.5 Å"], "other_endings": ["in the same DFT with V₃Sn ending in V₂Sn, V at 1.2 Å, V₂Sn at 2.5 Å, which ranks 0.14 J/m² behind: electron barrier 1.30 eV, hole barrier 1.44 eV, dipole +0.35 eV and work of separation 2.25 J/m², with a bare work function of 4.52 eV for V₃Sn and V–S nearest across (its joined cell's furthest atom, of Cu, moved 1.65 Å; less sure, for a rearranged joined cell)", "in the same DFT with CuBS₂ ending in S, B at 0.3 Å, S at 0.9 Å, B at 1.4 Å, which ranks 0.40 J/m² behind: electron barrier 1.40 eV, hole barrier 1.34 eV, dipole −1.33 eV and work of separation 2.13 J/m², with a bare ionisation energy of 6.38 eV for CuBS₂ and V–B nearest across (its joined cell's furthest atom, of B, moved 1.08 Å; less sure, for the start of a reaction or of mixing)"], "bonding": "shortest distance across 2.34 Å (V–S, the film's atom first); contacts within 1.17 times their covalent radii and 0.7 Å of both atoms' shortest: V–S 13.7 per nm² at 2.34–2.78 Å, V–Cu 25.4 per nm² at 2.41–3.07 Å, Sn–Cu 5.9 per nm² at 2.53–2.68 Å", "structure": {"cell_A": [[4.974, 0.0, 0.0], [0.0, 10.294, 0.0], [0.0, 0.0, 46.08]], "symbols": "S B S B S Cu S Cu S B S B S Cu S Cu S B S B S Cu S Cu S B S B S Cu S Cu S B S B S Cu S Cu S B S B S Cu S Cu S B S B S Cu S Cu S B S B S Cu S Cu S B S B S Cu S Cu S B S B S Cu S Cu V V Sn V V V Sn V V V Sn V V V Sn V V V Sn V V V Sn V V V Sn V V V Sn V V V Sn V V V Sn V", "substrate_atoms": 80, "positions_from_the_learned_potential_A": [[1.21, 3.15, 6.83], [0.27, 4.5, 7.64], [3.47, 1.06, 7.46], [2.46, 2.56, 8.13], [3.65, 4.15, 8.47], [4.91, 0.73, 9.2], [1.52, 2.24, 9.79], [0.01, 3.86, 10.28], [3.73, 0.42, 11.1], [2.48, 1.87, 11.42], [3.47, 3.47, 11.95], [2.49, 5.06, 12.5], [1.24, 1.37, 12.81], [0.0, 3.08, 13.58], [1.51, 4.67, 14.13], [2.49, 1.11, 14.67], [3.73, 2.82, 15.45], [2.49, 4.28, 15.76], [0.98, 0.72, 16.31], [0.0, 2.31, 16.85], [1.24, 3.77, 17.16], [2.49, 0.34, 17.94], [3.99, 1.93, 18.48], [2.49, 3.51, 19.03], [1.24, 0.08, 19.8], [0.0, 1.54, 20.12], [0.98, 3.13, 20.66], [0.0, 4.72, 21.2], [3.73, 1.03, 21.52], [2.49, 2.74, 22.29], [4.0, 4.32, 22.86], [0.01, 0.77, 23.37], [1.24, 2.49, 24.19], [0.0, 3.95, 24.49], [3.52, 0.4, 25.02], [2.48, 1.99, 25.56], [3.72, 3.48, 25.95], [4.9, 0.12, 26.82], [1.79, 1.36, 27.23], [4.76, 2.48, 27.69], [3.7, 8.29, 6.83], [2.76, 9.65, 7.64], [0.98, 6.21, 7.46], [4.95, 7.71, 8.13], [1.17, 9.3, 8.47], [2.42, 5.88, 9.2], [4.0, 7.39, 9.79], [2.49, 9.0, 10.28], [1.24, 5.57, 11.1], [4.97, 7.02, 11.42], [0.98, 8.61, 11.95], [0.0, 10.2, 12.5], [3.73, 6.52, 12.81], [2.49, 8.23, 13.58], [3.99, 9.82, 14.13], [0.0, 6.26, 14.67], [1.24, 7.97, 15.45], [0.0, 9.43, 15.76], [3.47, 5.87, 16.31], [2.49, 7.46, 16.85], [3.73, 8.92, 17.16], [0.0, 5.49, 17.94], [1.51, 7.07, 18.48], [0.0, 8.66, 19.03], [3.73, 5.23, 19.8], [2.49, 6.69, 20.12], [3.47, 8.28, 20.66], [2.49, 9.86, 21.2], [1.24, 6.18, 21.52], [0.0, 7.89, 22.29], [1.51, 9.49, 22.83], [2.46, 5.87, 23.38], [3.67, 7.62, 24.11], [2.51, 9.14, 24.43], [0.99, 5.52, 25.06], [4.96, 7.15, 25.43], [1.18, 8.63, 25.78], [1.51, 5.16, 27.24], [4.2, 6.83, 27.26], [2.06, 7.54, 27.46], [0.7, 6.34, 38.83], [2.63, 6.35, 38.84], [1.67, 3.77, 39.25], [4.15, 3.77, 37.78], [1.66, 5.03, 36.64], [1.66, 2.52, 36.63], [4.15, 6.35, 36.6], [4.16, 3.77, 35.5], [0.49, 6.35, 34.21], [2.85, 6.35, 34.21], [1.67, 3.78, 34.21], [4.15, 3.75, 32.95], [1.69, 5.06, 31.8], [1.64, 2.46, 31.79], [4.19, 6.3, 31.86], [4.08, 3.75, 30.48], [0.36, 6.4, 29.39], [2.84, 6.33, 29.55], [1.58, 3.76, 29.36], [3.94, 4.71, 28.18], [0.7, 1.2, 38.83], [2.63, 1.2, 38.84], [1.67, 8.92, 39.25], [4.15, 8.92, 37.78], [1.66, 10.18, 36.64], [1.66, 7.66, 36.63], [4.15, 1.2, 36.6], [4.16, 8.92, 35.5], [0.49, 1.2, 34.21], [2.85, 1.2, 34.21], [1.67, 8.92, 34.21], [4.16, 8.9, 33.02], [1.64, 10.28, 31.87], [1.7, 7.55, 31.9], [4.12, 1.22, 31.81], [4.21, 8.9, 30.66], [0.49, 1.02, 29.48], [2.97, 1.11, 29.3], [1.73, 8.91, 29.55], [4.22, 8.79, 28.56]], "relaxed_positions_A": [[1.21, 3.15, 6.83], [0.27, 4.5, 7.64], [3.47, 1.06, 7.46], [2.46, 2.56, 8.13], [3.65, 4.15, 8.47], [4.91, 0.73, 9.2], [1.52, 2.24, 9.79], [0.01, 3.86, 10.28], [3.73, 0.42, 11.1], [2.48, 1.87, 11.42], [3.47, 3.47, 11.95], [2.49, 5.06, 12.5], [1.24, 1.37, 12.81], [0.0, 3.08, 13.58], [1.51, 4.67, 14.13], [2.49, 1.11, 14.67], [3.73, 2.82, 15.45], [2.49, 4.28, 15.76], [0.98, 0.72, 16.31], [0.0, 2.31, 16.85], [1.24, 3.77, 17.16], [2.49, 0.34, 17.94], [3.99, 1.93, 18.48], [2.49, 3.51, 19.03], [1.24, 0.08, 19.8], [0.0, 1.54, 20.12], [0.98, 3.13, 20.66], [0.0, 4.72, 21.2], [3.73, 1.03, 21.52], [2.49, 2.74, 22.29], [4.0, 4.32, 22.85], [0.0, 0.76, 23.37], [1.25, 2.47, 24.16], [0.01, 3.93, 24.49], [3.52, 0.36, 25.01], [2.49, 1.96, 25.54], [3.72, 3.45, 25.91], [4.78, 0.21, 26.95], [1.78, 1.38, 27.21], [4.86, 2.56, 27.7], [3.7, 8.29, 6.83], [2.76, 9.65, 7.64], [0.98, 6.21, 7.46], [4.95, 7.71, 8.13], [1.17, 9.3, 8.47], [2.42, 5.88, 9.2], [4.0, 7.39, 9.79], [2.49, 9.0, 10.28], [1.24, 5.57, 11.1], [4.97, 7.02, 11.42], [0.98, 8.61, 11.95], [0.0, 10.2, 12.5], [3.73, 6.52, 12.81], [2.49, 8.23, 13.58], [3.99, 9.82, 14.13], [0.0, 6.26, 14.67], [1.24, 7.97, 15.45], [0.0, 9.43, 15.76], [3.47, 5.87, 16.31], [2.49, 7.46, 16.85], [3.73, 8.92, 17.16], [0.0, 5.49, 17.94], [1.51, 7.07, 18.48], [0.0, 8.66, 19.03], [3.73, 5.23, 19.8], [2.49, 6.69, 20.12], [3.47, 8.28, 20.66], [2.49, 9.86, 21.2], [1.24, 6.18, 21.52], [0.0, 7.89, 22.29], [1.51, 9.48, 22.83], [2.45, 5.85, 23.39], [3.68, 7.59, 24.09], [2.5, 9.1, 24.45], [0.99, 5.49, 25.07], [4.95, 7.13, 25.42], [1.17, 8.62, 25.79], [1.44, 5.16, 27.3], [4.17, 6.83, 27.22], [2.08, 7.54, 27.49], [0.71, 6.43, 38.9], [2.63, 6.43, 38.91], [1.67, 3.86, 39.32], [4.16, 3.86, 37.85], [1.66, 5.11, 36.7], [1.66, 2.6, 36.7], [4.15, 6.43, 36.67], [4.16, 3.85, 35.57], [0.49, 6.43, 34.28], [2.85, 6.43, 34.28], [1.67, 3.86, 34.28], [4.14, 3.78, 33.0], [1.74, 5.09, 31.84], [1.65, 2.5, 31.88], [4.23, 6.32, 31.89], [4.04, 3.8, 30.54], [0.31, 6.41, 29.34], [2.83, 6.29, 29.6], [1.54, 3.75, 29.44], [3.88, 4.7, 28.18], [0.71, 1.28, 38.9], [2.63, 1.28, 38.91], [1.67, 9.0, 39.32], [4.16, 9.0, 37.85], [1.66, 10.26, 36.7], [1.66, 7.75, 36.7], [4.15, 1.28, 36.67], [4.16, 9.0, 35.57], [0.49, 1.29, 34.28], [2.85, 1.29, 34.28], [1.67, 9.01, 34.28], [4.16, 8.91, 33.06], [1.63, 10.31, 31.89], [1.73, 7.58, 32.0], [4.12, 1.25, 31.86], [4.25, 8.96, 30.74], [0.44, 0.94, 29.5], [3.01, 1.12, 29.28], [1.77, 8.9, 29.59], [4.24, 8.76, 28.56]], "largest_force_eV_per_A": 0.061}, "notes_on_the_results": {"warnings": ["The joined cell has rearranged, moving an atom of Cu in CuBS₂ by 1.2 Å, and another search could end elsewhere."]}, "run_times": ["structure search with the learned potential PET-MAD and D3 (120 atoms): 420 s on 16 vCPUs (AMD EPYC).", "r²SCAN+rVV10 potentials and edges of a bulk crystal in our DFT code (8 atoms): 5 s on 16 vCPUs (AMD EPYC).", "HSE06 band edges of a bulk crystal in our DFT code (8 atoms): 9 s on 16 vCPUs (AMD EPYC).", "r²SCAN+rVV10 relaxation of a slab in our DFT code, 8 runs (40 to 120 atoms): 69 to 630 s each on 16 vCPUs (AMD EPYC, Intel Xeon).", "r²SCAN+rVV10 single point of a slab in our DFT code, 7 runs (40 to 120 atoms): 77 to 701 s each on 16 vCPUs (Intel Xeon)."]}